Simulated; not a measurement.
{"capacitor": "A film of monoclinic (P2₁/c) ZrO₂ (001), 8 cation planes thick, at the polar bulk's lattice, between Rh(110) electrodes", "model": "It's a periodic stack at 0 K, which starts as one domain with abrupt, coherent interfaces, though the search may move their outermost anions. One slab of the electrode joins the film's top to the next image's bottom, which shorts the capacitor. The cell's area is 80.0 Å², each plane has 6 of the film's cations, and the electrodes are strained onto it. Below, the bulk is a crystal that is held at the film's lattice in the plane, and relaxed across it. Unless a change is named, the film starts stoichiometric, with each face ending in half of a plane of O, one for each outermost cation. Its twofold axis lies in the plane, along the polar bulk's long axis, and is listed first. Polarisation is counted from the cubic fluorite's, with every O kept between its two planes of cations.", "method": "Plane-wave PAW DFT in VASP 6.6.1 at 520 eV, with 2 irreducible k-points, Gaussian smearing of 0.15 eV and no spin. For each face the learned potential PET-MAD proposed structures, from a basin-hopping search of the registry and the outermost atoms' places, at one orientation of the electrode. Where it found several low ones, they were ranked by three DFT steps each, in a film of 6 cation planes whose middle was held as in the bulk. The whole stack's atoms and its third cell vector were then relaxed in r²SCAN+rVV10, with PET-MAD proposing the steps. Every other method is a single point on that structure. A barrier is the distance from the Fermi level to the film's band edge, extrapolated to its outermost cations along the straight line of the electrostatic potential at its middle's atoms, whose slope is the field. In a polar (001) fluorite that line is fitted with a tail from each face, which falls to 31% a plane, so its field is the one that the middle would have without the faces' distortions. r²SCAN+rVV10's edges are those of a crystal that repeats the film's middle, on a Γ-centred mesh and without spin–orbit coupling. Each other method's edges are those, moved by its difference from r²SCAN+rVV10 in the bulk. r²SCAN+rVV10, PBEsol, LDA and RPBE, whose gaps are too small, are each self-consistent in the whole stack, as is TASK, whose gap is wider. The values with HSE06's edges keep r²SCAN+rVV10's potential and Fermi level in the stack. The polarisation is the Berry phase of the crystal that repeats the middle, and the displacement field adds the electrons' response to the film's field, by PBEsol's optical permittivity. A layer's offset is null where it lacks a fifth or more of the bulk's anions. A contact is a pair within 1.2 times the sum of its covalent radii, and isn't a bond where anions lie between two metals.", "known_errors": "These ideal interfaces miss our marks against measured ones, which are rough, oxidised and full of defects. Our 52 barriers with HSE06's edges are a mean of 0.6 eV (28%) off, counting three that we couldn't calculate as wholly wrong, and their changes between electrodes 0.47 eV (94%), with 71% of signs right. In GaN the Fermi level always came out too near the valence band, by up to 1.2 eV. In our own tests, HSE06 in the whole stack differed from its edges alone by a mean of 0.15 eV, and by up to 0.7 (25%). An electrode twice as thick moved two stacks' barriers by up to 0.07 eV (3%), and Quantum ESPRESSO matched VASP's PBEsol barriers to a mean of 0.01 eV (under 1%). These energies have no measured values to be checked against. Faces of nearly the same energy can have very different barriers, and the search can miss a lower one. Between HfO₂, Hf₀.₅Zr₀.₅O₂ and ZrO₂ on one electrode, beyond the usual shift between those films, 30% of the barriers differed by over 0.25 eV (14% of their mean), and the worst by 2.5 eV, which can reverse the change on switching. So such a difference may come from the face that was found, and not from the film or electrode.", "numerical_checks": "The relaxation took 8 DFT points, and left a largest force of 0.016 eV/Å. A single point with spin ended with no moment over 0.05 µB. A finer k-mesh moves PBEsol's barriers by up to 0.005 eV (0.1% of its gap), and the voltage across the film from 0.005 to 0.005 V.", "the_film's_bulk": {"lattice": "held at the film's in the plane", "atoms_in_its_cell": 12, "that_cell's_r²SCAN+rVV10_edges_A": [5.269, 5.059, 5.269], "angles_deg": [98.5, 90.0, 90.0], "gaps_eV": {"r²SCAN+rVV10": 4.23, "PBEsol": 3.68, "LDA": 3.64, "RPBE": 3.8, "TASK": 5.0, "HSE06": 5.33}, "the_polar_phase's_r²SCAN+rVV10_polarisation_across_the_film_uC_per_cm2": 54.3, "its_PBEsol_optical_permittivity": 5.43}, "the_electrodes": {"crystal": "fcc Rh", "face": "Rh(110)", "r²SCAN+rVV10_bulk_a_b_c_A": [3.795, 3.795, 3.795], "principal_strains_to_fit_the_film_percent": [0.0, -1.8], "atomic_planes": 7, "atoms_in_its_first_plane": {"Rh": 8}}, "against_the_polar_film": {"about": "Both capacitors have the same atoms and the polar bulk's lattice in the plane, and each has its own lowest interfaces.", "this_film": "It stays monoclinic.", "the_polar_film": "It stays polar, with 113% of the bulk's polarisation across its middle.", "energy_over_the_polar_capacitor_meV_per_formula_unit": {"r²SCAN+rVV10": -32.0, "PBEsol": -45.0, "LDA": -30.0, "RPBE": -96.0, "the_methods_agree_in_sign": "yes", "PBEsol_on_a_finer_k-mesh": -45.0}, "the_same_for_the_bulk_crystals_in_that_plane_meV_per_formula_unit": {"r²SCAN+rVV10": -30.0, "PBEsol": -46.0, "LDA": -37.0, "RPBE": -71.0}, "what_the_two_interfaces_and_the_field_add_to_that_difference_J_per_m2": {"r²SCAN+rVV10": -0.02, "PBEsol": 0.0, "LDA": 0.07, "RPBE": -0.24}}, "the_film": {"outcome": "It stays monoclinic.", "between_the_outermost_cation_planes_A": 18.41, "barriers_at_the_bottom_and_top_eV": {"HSE06's edges on r²SCAN+rVV10's line-up": {"for_electrons": [1.77, 1.78], "for_holes": [3.51, 3.51]}, "r²SCAN+rVV10": {"for_electrons": [1.39, 1.39], "for_holes": [2.81, 2.8]}, "PBEsol": {"for_electrons": [1.15, 1.15], "for_holes": [2.49, 2.49]}, "LDA": {"for_electrons": [1.11, 1.12], "for_holes": [2.49, 2.49]}, "RPBE": {"for_electrons": [1.22, 1.22], "for_holes": [2.54, 2.54]}, "TASK": {"for_electrons": [1.73, 1.74], "for_holes": [3.22, 3.22]}, "PBEsol_on_a_finer_k-mesh": {"for_electrons": [1.14, 1.15], "for_holes": [2.5, 2.49]}}, "upward_field_in_the_film_MV_per_cm": {"r²SCAN+rVV10": 0.0, "PBEsol": 0.0, "LDA": 0.0, "RPBE": 0.0, "TASK": 0.0}, "r²SCAN+rVV10_in_the_middle": {"upward_polarisation_of_its_structure_at_no_field_uC_per_cm2": 0.0, "upward_displacement_field_uC_per_cm2": 0.0, "strain_across_the_film_percent": 0.5}, "r²SCAN+rVV10_cation_planes_from_the_bottom": {"height_A": [0.0, 2.64, 5.28, 7.9, 10.52, 13.14, 15.77, 18.41], "cations'_offset_above_their_layer's_anions_A": [null, 0.0, 0.0, 0.0, 0.0, 0.0, 0.0, null], "that_offset_in_the_bulk_A": [0.0, 0.0, 0.0, 0.0, 0.0, 0.0, 0.0, 0.0], "states_at_the_Fermi_level_per_eV_and_cation": [0.064, 0.0032, 0.00019, 8.9e-06, 9e-06, 0.00019, 0.0033, 0.065], "cations'_mean_Bader_charge_e": [2.52, 2.67, 2.67, 2.67, 2.67, 2.67, 2.67, 2.52]}, "r²SCAN+rVV10_interfaces": {"bottom": {"outermost_cations_to_the_electrode's_first_plane_A": 2.6, "that_plane's_buckling_A": 0.19, "outermost_non-metals'_heights_beyond_those_cations_A": {"O": [0.5, 0.62, 0.71, 0.88, 0.94, 1.17]}, "contacts_from_the_film_to_the_electrode": [{"pair": "O–Rh", "per_nm2": 8.8, "shortest_and_mean_A": [1.97, 2.12]}, {"pair": "Zr–Rh", "per_nm2": 21.3, "shortest_and_mean_A": [2.8, 3.28]}], "Bader_charge_of_the_electrode's_nearer_half_e_per_nm2": 0.08, "outermost_non-metals'_mean_Bader_charges_e": {"O": -1.2}, "search": "PET-MAD relaxed 192 structures, and DFT tried 4. In J/m² over the chosen one they had 0.00, 0.05, 0.09, 0.08 in r²SCAN+rVV10, roughly, and 0.00, 0.05, 0.07, 0.08 on PET-MAD."}, "top": {"outermost_cations_to_the_electrode's_first_plane_A": 2.6, "that_plane's_buckling_A": 0.19, "outermost_non-metals'_heights_beyond_those_cations_A": {"O": [0.49, 0.62, 0.71, 0.88, 0.93, 1.18]}, "contacts_from_the_film_to_the_electrode": [{"pair": "O–Rh", "per_nm2": 8.8, "shortest_and_mean_A": [1.97, 2.12]}, {"pair": "Zr–Rh", "per_nm2": 21.3, "shortest_and_mean_A": [2.79, 3.27]}], "Bader_charge_of_the_electrode's_nearer_half_e_per_nm2": 0.07, "outermost_non-metals'_mean_Bader_charges_e": {"O": -1.2}, "search": "PET-MAD relaxed 192 structures, and DFT tried 4. In J/m² over the chosen one they had 0.00, 0.01, 0.03, 0.08 in r²SCAN+rVV10, roughly, and 0.00, 0.03, 0.05, 0.07 on PET-MAD."}}, "r²SCAN+rVV10_structure": {"formula": "O96Zr48Rh56", "cell_A": [[5.269, 0.0, 0.0], [0.0, 15.177, 0.0], [-0.746, 3.187, 31.607]], "only_these_atoms_are_printed": "those from 0.7 Å inside the outermost cations' planes to 3.7 Å outside", "atoms_x_y_z_A": "Rh 1.70 7.32 -2.68; Rh 1.70 11.08 -2.68; Rh 1.69 15.00 -2.63; Rh 4.28 14.87 -2.61; Rh 4.30 11.10 -2.60; Rh 1.64 3.32 -2.57; Rh 4.29 3.43 -2.57; Rh 4.35 7.34 -2.49; O 1.57 1.53 -1.17; O 1.69 6.40 -0.94; O 1.32 11.81 -0.88; O 4.22 13.95 -0.71; O 4.51 8.44 -0.62; O 4.40 3.56 -0.50; Zr 0.19 5.31 -0.16; Zr 0.14 10.29 -0.16; Zr 0.23 0.29 -0.15; Zr 2.85 12.69 0.10; Zr 2.77 2.57 0.18; Zr 2.85 7.61 0.19; O 1.73 9.24 0.51; O 1.61 14.25 0.57; O 1.61 4.14 0.61; O 3.65 6.03 17.80; O 3.63 11.09 17.84; O 3.52 0.93 17.91; Zr 2.40 2.57 18.22; Zr 2.48 7.60 18.24; Zr 2.40 12.66 18.31; Zr 5.02 9.88 18.56; Zr 5.11 15.06 18.58; Zr 5.07 4.86 18.58; O 0.85 6.61 18.91; O 0.74 1.74 19.03; O 1.02 11.41 19.12; O 3.92 13.54 19.29; O 3.55 3.78 19.35; O 3.67 8.65 19.59; Rh 0.89 2.84 20.89; Rh 3.60 6.86 20.98; Rh 0.96 6.75 20.98; Rh 0.95 14.26 21.01; Rh 0.97 10.49 21.02; Rh 3.56 10.36 21.04; Rh 3.55 14.28 21.09; Rh 3.54 2.86 21.09"}}, "run_times": ["r²SCAN+rVV10 relaxation of the film's bulk crystal in VASP, 2 runs (12 atoms): 608 to 924 s each on 32 vCPUs (AMD EPYC).", "r²SCAN+rVV10, PBEsol, LDA, RPBE, TASK band edges of the film's bulk crystal in VASP, 2 runs (12 atoms): 92 to 101 s each on 32 vCPUs (AMD EPYC).", "HSE06 band edges of the film's bulk crystal in VASP, 2 runs (12 atoms): 2,387 to 3,858 s each on 32 vCPUs (AMD EPYC).", "r²SCAN+rVV10 Berry phases and PBEsol optical permittivity of the film's bulk crystal in VASP (12 atoms): 736 s on 32 vCPUs (AMD EPYC).", "r²SCAN+rVV10 relaxation of an electrode's bulk crystal in VASP (4 atoms): 387 s on 16 vCPUs (AMD EPYC).", "search for an interface's structure with the learned potential PET-MAD, 4 runs (128 atoms): 695 to 930 s each on 32 vCPUs (AMD EPYC, Intel Xeon).", "first relaxation of a capacitor with the learned potential PET-MAD, 16 runs (164 to 200 atoms): 14 to 33 s each on 8 vCPUs (AMD EPYC, Intel Xeon).", "r²SCAN+rVV10 relaxation of a capacitor in VASP, with steps from PET-MAD, 16 runs (164 to 200 atoms): 1,681 to 6,059 s each on 32 vCPUs (AMD EPYC, Intel Xeon).", "r²SCAN+rVV10 single point of a capacitor in VASP, with Bader charges by critic2, 2 runs (200 atoms): 1,857 to 2,142 s each on 32 vCPUs (AMD EPYC, Intel Xeon).", "PBEsol, LDA, RPBE single points of a capacitor in VASP, 2 runs (200 atoms): 1,839 to 2,154 s each on 32 vCPUs (AMD EPYC).", "PBEsol single point of a capacitor in VASP, 2 runs (200 atoms): 1,145 to 1,745 s each on 32 vCPUs (AMD EPYC).", "r²SCAN+rVV10 single point of a capacitor with spin in VASP, 2 runs (200 atoms): 4,735 to 5,200 s each on 32 vCPUs (AMD EPYC).", "TASK single point of a capacitor in VASP, 2 runs (200 atoms): 1,574 to 2,167 s each on 32 vCPUs (AMD EPYC).", "r²SCAN+rVV10 band edges and Berry phase of a crystal that repeats the film's middle in VASP, 2 runs (12 atoms): 86 to 114 s each on 32 vCPUs (AMD EPYC)."]}